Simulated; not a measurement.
{"formula": "BeSnN2", "space_group": "Pna2_1", "property": "elastic stiffness", "method": {"name": "r²SCAN, from the stresses under strains of about 1% with the atoms relaxed, at 0 K", "program": "dft", "known_error": "In our tests of r²SCAN on semiconductors and insulators without moments, the bulk modulus was typically 6% from the measured one (167 crystals), and the shear modulus 4%, mostly too high (57)."}, "notes": ["The constants are the independent ones, in Voigt's notation, with x along a and y in the plane of a and b.", "The first three moduli are a polycrystal's, as Hill's means of Reuss's and Voigt's bounds, and they give the sound speeds and the Debye temperature. The hydrostatic bulk modulus is a single crystal's, in the limit of zero pressure. The minimum conductivity is Cahill's estimate of what vibrations alone would carry in the same solid fully disordered, at high temperature, and isn't the crystal's.", "An elastically stable crystal can still have unstable vibrations.", "The values leave out spin–orbit coupling.", "The remaining notes are on the crystal's structure and ground state.", "The gap in r²SCAN is typically 20 to 30% too narrow, by our tests."], "values": {"bulk_modulus_GPa": 169, "shear_modulus_GPa": 104, "young_modulus_GPa": 258, "poisson_ratio": 0.25, "elastically_stable": true, "elastic_constants_GPa": {"C11": 306, "C12": 106, "C13": 91.2, "C22": 312, "C23": 83.5, "C33": 344, "C44": 99.9, "C55": 88.4, "C66": 106}, "density_g_per_cm3": 5.91, "hydrostatic_bulk_modulus_GPa": 169, "bulk_modulus_bounds_GPa": [169, 169], "shear_modulus_bounds_GPa": [103, 104], "universal_anisotropy_index": 0.06, "bulk_over_shear_modulus": 1.63, "young_moduli_along_x_y_z_GPa": [258, 267, 307], "linear_compressibilities_along_x_y_z_per_TPa": [2.01, 2.02, 1.89], "longitudinal_sound_speed_km_per_s": 7.21, "transverse_sound_speed_km_per_s": 4.19, "mean_sound_speed_km_per_s": 4.65, "debye_temperature_K": 623, "minimum_lattice_thermal_conductivity_W_per_m_K": 1.8}, "structure": {"cell": {"a": 5.502, "b": 6.236, "c": 5.101}, "sites": [["Be", "4a", 0.0747, 0.1244, 0], ["Sn", "4a", 0.1036, 0.6223, 0.0032], ["N", "4a", 0.0527, 0.1014, 0.6532], ["N", "4a", 0.1032, 0.6472, 0.5959]], "relaxed_in": "r²SCAN", "starting_structure": "a guess, made by putting other elements into another crystal's structure, and relaxing or resizing it with learned potentials"}, "ground_state": {"method": "r²SCAN", "program": "dft", "energy_above_hull_meV_per_atom": 57, "magnetic_order": "none"}, "run_times": {"this_property": ["r²SCAN relaxation in a fixed cell for the elastic constants, 7 runs (16 atoms, 120 k-points): from 7 s (1 step) to 19 s (4 steps) on 16 vCPUs (AMD EPYC), summing to 1.8 min."]}}